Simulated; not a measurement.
{"series": "Wet etching by HO₂⁻, keeping its O–O bond, with 3 further water molecules: Si(OSiH₃)–OSiH₃, with OH or F on the centre", "what_changes": "the number of F groups on the centre", "about": "These values are gathered from the members' own records, and the series may have further members that aren't given here. A pair of members is compared in the methods that have both. The methods disagree on it if two put it in opposite orders, each by more than any stated margin, and it's otherwise too close to tell if one is within that margin. Signs are counted likewise. A percentage is null where the mean size is within the margin. Agreement between methods doesn't show that they're right.", "quantities": [{"quantity": "the free-energy barrier at 25 °C, in kJ/mol, as the largest rise from the separate reactants, their complex or an intermediate", "methods_and_checks": ["Each cluster is a free molecule, whose name gives the bond that breaks after a dash, or as atoms 1 and 2 of its SMILES, and one step's rate isn't a film's etch rate. The functionals' values are def2-TZVPD single points by PySCF 2.15.1, in SMD water unless another continuum is named, on B3LYP-D4's structures, which a learned potential proposed, and with B3LYP-D4's vibrations. Any CCSD(T) is Psi4 1.11's DLPNO, with MP2's correction to the basis limit and ωB97M-V's solvation. The separate reactants are the cluster alone, and the etchant with its waters, each at 1 mol/L but for water, which is pure. Every method's barrier is along the path whose top is the lowest found by ωB97M-V, though it may start from a minimum beside that path, and every method's highest free energy is on that same path, which needn't be the lowest by the other methods. These calculations missed their check against measurements. ωB97M-V's barriers are 13 kJ/mol (17%) off on average for molecules in water, and order 49 of 53 clearly different pairs rightly, but its differences are about as far off as the measured ones are large. Against films' etch rates it's 27 kJ/mol (30%) off for Si, Ge and their compounds, and 44 (54%) too low for metals' oxides. It orders only 24 of 35 clear pairs of films rightly, and wrongly makes nitride faster than silica in dilute HF, and Ge slower than Si in H₂O₂."], "members": [{"member": "Si(OSiH₃)(OH)₂–OSiH₃", "note": "Associative.", "ωB97M-V": 66.0, "PBE0-D3(BJ)": 75.0, "r²SCAN-D4": 66.8, "LC-ωPBE-D3(BJ)": 72.8, "ωB97M-V in C-PCM": 60.1}, {"member": "Si(OSiH₃)(OH)F–OSiH₃", "note": "Associative.", "ωB97M-V": 67.7, "PBE0-D3(BJ)": 66.8, "r²SCAN-D4": 61.0, "LC-ωPBE-D3(BJ)": 70.4, "ωB97M-V in C-PCM": 61.2}], "agreement": {"margin": 4.0, "all methods": {"on_each_member's_sign": {"agree": 2, "disagree": 0}, "on_each_pair's_order": {"agree": 0, "disagree": 0, "too_close_to_tell": 1}}, "PBE0-D3(BJ) against ωB97M-V": {"on_each_member's_sign": {"agree": 2, "disagree": 0}, "on_each_pair's_order": {"agree": 0, "disagree": 0, "too_close_to_tell": 1}, "mean_difference": 4.05, "mean_absolute_difference_as_percent_of_the_mean_size": 7.4, "mean_absolute_difference_in_changes_between_members_as_percent_of_their_mean_size": null}, "r²SCAN-D4 against ωB97M-V": {"on_each_member's_sign": {"agree": 2, "disagree": 0}, "on_each_pair's_order": {"agree": 0, "disagree": 0, "too_close_to_tell": 1}, "mean_difference": -2.95, "mean_absolute_difference_as_percent_of_the_mean_size": 5.6, "mean_absolute_difference_in_changes_between_members_as_percent_of_their_mean_size": null}, "LC-ωPBE-D3(BJ) against ωB97M-V": {"on_each_member's_sign": {"agree": 2, "disagree": 0}, "on_each_pair's_order": {"agree": 0, "disagree": 0, "too_close_to_tell": 1}, "mean_difference": 4.75, "mean_absolute_difference_as_percent_of_the_mean_size": 7.1, "mean_absolute_difference_in_changes_between_members_as_percent_of_their_mean_size": null}, "ωB97M-V in C-PCM against ωB97M-V": {"on_each_member's_sign": {"agree": 2, "disagree": 0}, "on_each_pair's_order": {"agree": 0, "disagree": 0, "too_close_to_tell": 1}, "mean_difference": -6.2, "mean_absolute_difference_as_percent_of_the_mean_size": 9.3, "mean_absolute_difference_in_changes_between_members_as_percent_of_their_mean_size": null}}}, {"quantity": "the path's highest free energy above the separate reactants at 25 °C, in kJ/mol", "methods_and_checks": ["Each cluster is a free molecule, whose name gives the bond that breaks after a dash, or as atoms 1 and 2 of its SMILES, and one step's rate isn't a film's etch rate. The functionals' values are def2-TZVPD single points by PySCF 2.15.1, in SMD water unless another continuum is named, on B3LYP-D4's structures, which a learned potential proposed, and with B3LYP-D4's vibrations. Any CCSD(T) is Psi4 1.11's DLPNO, with MP2's correction to the basis limit and ωB97M-V's solvation. The separate reactants are the cluster alone, and the etchant with its waters, each at 1 mol/L but for water, which is pure. Every method's barrier is along the path whose top is the lowest found by ωB97M-V, though it may start from a minimum beside that path, and every method's highest free energy is on that same path, which needn't be the lowest by the other methods. These calculations missed their check against measurements. ωB97M-V's barriers are 13 kJ/mol (17%) off on average for molecules in water, and order 49 of 53 clearly different pairs rightly, but its differences are about as far off as the measured ones are large. Against films' etch rates it's 27 kJ/mol (30%) off for Si, Ge and their compounds, and 44 (54%) too low for metals' oxides. It orders only 24 of 35 clear pairs of films rightly, and wrongly makes nitride faster than silica in dilute HF, and Ge slower than Si in H₂O₂."], "members": [{"member": "Si(OSiH₃)(OH)₂–OSiH₃", "ωB97M-V": 62.7, "PBE0-D3(BJ)": 66.8, "r²SCAN-D4": 56.0, "LC-ωPBE-D3(BJ)": 71.9, "ωB97M-V in C-PCM": 51.9}, {"member": "Si(OSiH₃)(OH)F–OSiH₃", "ωB97M-V": 53.3, "PBE0-D3(BJ)": 51.2, "r²SCAN-D4": 42.8, "LC-ωPBE-D3(BJ)": 59.1, "ωB97M-V in C-PCM": 41.8}], "agreement": {"margin": 4.0, "all methods": {"on_each_member's_sign": {"agree": 2, "disagree": 0}, "on_each_pair's_order": {"agree": 1, "disagree": 0}}, "PBE0-D3(BJ) against ωB97M-V": {"on_each_member's_sign": {"agree": 2, "disagree": 0}, "on_each_pair's_order": {"agree": 1, "disagree": 0}, "mean_difference": 1.0, "mean_absolute_difference_as_percent_of_the_mean_size": 5.3, "mean_absolute_difference_in_changes_between_members_as_percent_of_their_mean_size": 66.0}, "r²SCAN-D4 against ωB97M-V": {"on_each_member's_sign": {"agree": 2, "disagree": 0}, "on_each_pair's_order": {"agree": 1, "disagree": 0}, "mean_difference": -8.6, "mean_absolute_difference_as_percent_of_the_mean_size": 14.8, "mean_absolute_difference_in_changes_between_members_as_percent_of_their_mean_size": 40.4}, "LC-ωPBE-D3(BJ) against ωB97M-V": {"on_each_member's_sign": {"agree": 2, "disagree": 0}, "on_each_pair's_order": {"agree": 1, "disagree": 0}, "mean_difference": 7.5, "mean_absolute_difference_as_percent_of_the_mean_size": 12.9, "mean_absolute_difference_in_changes_between_members_as_percent_of_their_mean_size": 36.2}, "ωB97M-V in C-PCM against ωB97M-V": {"on_each_member's_sign": {"agree": 2, "disagree": 0}, "on_each_pair's_order": {"agree": 1, "disagree": 0}, "mean_difference": -11.2, "mean_absolute_difference_as_percent_of_the_mean_size": 19.2, "mean_absolute_difference_in_changes_between_members_as_percent_of_their_mean_size": 7.4}}}]}